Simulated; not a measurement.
{"reaction": "RuO4 + Si(NH2)3 → RuO3 + Si(O)(NH2)3", "site": "Si(NH2)3 stands for a K centre, which is a threefold Si with an unpaired electron. The surface is silicon nitride.", "what": "Abstraction. It breaks Ru–O, and makes Si–O.", "about": "In area-selective deposition, unwanted growth often starts at a few sites or flaws of the surface that should stay bare. This is one first reaction at such a site, of a precursor, a fragment of one, an inhibitor, a co-reactant or a by-product. The second reactant is a small molecule that stands for one site of a surface, and its other groups only cap the bonds that would go on into the solid. It's free in the gas, so it lacks the solid's stiffness, crowding and neighbouring sites, and a cap that bends round and binds can set a value or a trend. Each molecule is taken as a monomer, though some dimerise, as many of Al's do. The entropies and rates are those of two free molecules, so they don't give a chance of sticking to a surface. The reaction was listed by rule, so the same pair may react faster in another way, and its molecules may never have been made. A complex may be held by a cap, and needn't be the lowest. Formulas show which atoms were joined at the start, and no multiple bonds.", "method": {"program": "PySCF 2.15.1, in Gaussian basis sets with density fitting. Elements beyond Kr have scalar-relativistic core potentials, and lighter ones no relativity.", "search": "The learned potential OrbMol-v2 searched each molecule's shapes, conformers and spins. It sought the path from random guesses with the bonds half made, and by drawing the free molecules together, and followed each saddle down on both sides. Isomers of one complex are taken to interconvert freely.", "structures": "The lowest few forms of each molecule and the lowest path's saddles were relaxed in ωB97X-D3(BJ), in def2-TZVP with def2-SVP on C and H. So were that path's intermediates, and the reactants' complex and the deepest one where the potential binds them by over 34 kJ/mol, in one whole spin. That functional also gave the harmonic vibrations (by finite differences), the dipoles, the Mayer bond orders and the Hirshfeld charges, whose free atoms are spherical, spin-restricted Hartree–Fock ones.", "energies": "Single points on those structures in def2-TZVPD, with no counterpoise correction. ωB97M-V is the main method, and each molecule has the spin that is lowest in it. Open shells are unrestricted, and so is a singlet saddle, pair's complex or molecule with a partly filled d shell, where ωB97X-D3(BJ) finds that lower. Those states were tested for stability only in that functional, from which the others start. The d⁰ molecules of Cr, Ru and Os were tested too, unless a doubt says otherwise, but are taken as open shells only where all four functionals prefer that by 8 kJ/mol or more, since exact exchange favours it. Other singlet molecules are restricted and untested. r²SCAN has no exact exchange, and usually puts barriers too low. Spin–orbit coupling is left out, but for the levels of free O, OH and halogen atoms, which are from separate first-order PBE0 runs in our DFT code.", "CCSD(T)": "On restricted Hartree–Fock orbitals with a frozen core, in def2-TZVPP, plus MP2's change on going to def2-QZVPP. It isn't extrapolated to a complete basis. Transition metals' outer s and p shells, and the d shells of Ga to Br and In to I, are correlated in these valence bases with no counterpoise correction, which overbinds their saddles and complexes (by up to 26 kJ/mol, or 39%, in a few tests in MP2).", "thermal_terms": "Ideal gases at 1 bar, of rigid rotors with unscaled harmonic vibrations, each in one conformer. The entropy of modes under about 100 cm⁻¹ is damped by Grimme's formula. All the methods share these terms.", "rates": "Transition-state theory from the free reactants over each saddle, with Eckart's tunnelling. That is in series with their meeting, as hard spheres 5 Å across, and with the products' parting, by detailed balance with such a meeting (or for a single product, with its falling apart at kT/h). They're forward rates, in the limit of high pressure, with any complex in a steady state. An error of 10 kJ/mol changes one eightfold at 300 °C. The shared entropies' error can be tenfold too, and isn't in the spread."}, "known_errors": ["Against measurements on small molecules, ωB97M-V missed three of our five marks. Its reaction enthalpies are off by 7 kJ/mol on average (8%) in 27 cases with no transition metal, which passed, and by 20 (24%) in 14 with one, which missed. Its 16 rates of abstraction are off threefold on average, which passed. Its 12 other rates are off twentyfold, and their changes between like cases by 106%, which missed. The worst are its only two of transition metals: Ti(NMe2)4 with NH3 is ten million times too slow, for no known reason, and Fe(CO)4 with H2, which changes spin, 20,000 times too fast. Its 20 activation energies are off by 7 kJ/mol (42%), which missed. In that order CCSD(T), which lacks that Ti case, is off by 6%, 16%, elevenfold, eightfold and 21%. Four more cases have no calculated rate. Nearly all the rates are of silanes and germanes, and none is of Mo, W, Ru, Rh or Ir, nor of an exchange between centres, a silylation, an addition to an oxo or a transfer of O.", "In 47 random cases with a rate, most of them small, a separate search from other random starts gave one over ten times higher in 1 (2%), by 300,000 times, and over ten times lower in 2.", "DFT refines only the potential's lowest saddle for a stage, unless that fails. ", "No site's model was checked against a measurement on a surface. So a small difference between two sites may be chance."], "molecules": {"RuO4": {"spin": "singlet", "reacting_bonds": ["Ru–O 1.66 Å, order 1.58"], "charges_e": ["Ru +1.07"], "dipole_D": 0.0, "symmetry_number": 12}, "Si(NH2)3": {"spin": "doublet", "dipole_D": 0.23, "symmetry_number": 3}, "RuO3": {"spin": "singlet", "charges_e": ["Ru +0.79"], "dipole_D": 0.0, "symmetry_number": 6}, "Si(O)(NH2)3": {"spin": "doublet", "reacting_bonds": ["Si–O 1.67 Å, order 1.16"], "charges_e": ["Si +0.47"], "dipole_D": 2.33, "symmetry_number": 1}}, "reaction_enthalpy_at_298_K_kJ_mol": {"ωB97M-V": -193.8, "PW6B95-D3(BJ)": -149.2, "PBE0-D3(BJ)": -123.2, "r²SCAN-D4": -62.9, "CCSD(T)": -124.9, "range": "130.9 kJ/mol, 100% of their mean size", "signs": "agree"}, "of_which_zero_point_kJ_mol": -2.7, "reaction_entropy_at_298_K_J_mol_K": 21.0, "ωB97M-V_reaction_free_energy_at_1_bar_kJ_mol": {"100 °C": -201.7, "200 °C": -203.9, "300 °C": -206.2, "400 °C": -208.6}, "paths": [{"whole_spin": "doublet", "tries": 88, "path": "The lowest found. A lower one may exist.", "stages": [{"no_barrier": "On the potential the free reactants can fall together into an intermediate with both the old and the new bonds with no barrier. ωB97X-D3(BJ) single points at 16 places on that approach, from -203 to -430 kJ/mol over those molecules in their lowest spins, show none over 4 kJ/mol, though one between two of them wouldn't show, and that functional and basis tend to bind more than ωB97M-V does."}, {"no_saddle_in_DFT": "On the potential the free products can fall together into an intermediate with both the old and the new bonds with no barrier. ωB97X-D3(BJ) single points at 22 places on that approach, from +8 to -250 kJ/mol over those molecules in their lowest spins, rise by 8 kJ/mol, so there may be a barrier of up to about that, but a search from their top found no saddle of this reaction."}], "lowest_complexes_found": [{"what": "the products' complex", "enthalpy_over_the_free_reactants_at_298_K_kJ_mol": {"ωB97M-V": -420.7, "PW6B95-D3(BJ)": -393.1, "PBE0-D3(BJ)": -378.5, "r²SCAN-D4": -340.5, "range": "80.2 kJ/mol, 21% of their mean size", "signs": "agree"}, "entropy_at_298_K_J_mol_K": -161.0, "parting": ["Ru–O 1.88 Å, order 0.81"], "forming": ["Si–O 1.67 Å, order 1.08"], "other_bonds_between_the_two": ["Ru–N 2.53 Å, order 0.25"], "charge_on_the_first_reactants_atoms_e": -0.33, "spin_on_them": 0.99}, {"what": "an intermediate with both the old and the new bonds", "enthalpy_over_the_free_reactants_at_298_K_kJ_mol": {"ωB97M-V": -423.1, "PW6B95-D3(BJ)": -393.3, "PBE0-D3(BJ)": -378.9, "r²SCAN-D4": -339.5, "range": "83.6 kJ/mol, 22% of their mean size", "signs": "agree"}, "entropy_at_298_K_J_mol_K": -133.9, "parting": ["Ru–O 1.83 Å, order 0.90"], "forming": ["Si–O 1.70 Å, order 0.90"], "charge_on_the_first_reactants_atoms_e": -0.25, "spin_on_them": 0.98}]}], "rates": {"no_saddle": "The methods enter only by the reaction's free energy, so their agreement says nothing of the rate's error.", "°C": [100, 200, 300, 400], "log10_rate_constant_cm3_per_molecule_and_s": {"hard spheres": [-9.5, -9.5, -9.4, -9.4]}, "ωB97M-V_log10_chance_per_collision": [0.0, 0.0, 0.0, 0.0], "ωB97M-V_limited_at_300_°C_by": "the reactants' meeting, so this is only a ceiling, and the need to line up can make the real rate far lower"}, "doubts": ["Some of these results are doubtful; see the notes after them."], "notes_on_the_results": {"doubts": ["The pair has a bound form at -423 kJ/mol in ωB97M-V, far under both the free reactants and the products. Unless only a cap holds that, the molecule may stay on the site instead, or react in another way.", "A stage of the doublet path has no saddle in DFT, and its rate takes that stage to be no bottleneck.", "At 100 °C and 1 bar a complex's free energy in ωB97M-V is 171 kJ/mol under both the free reactants' and the products'. So once collisions have cooled it the pair can be held there, and the products may come far more slowly than this rate, which counts only free reactants."]}, "run_times": ["search over shapes, conformers and spins, with the learned potential OrbMol-v2, 4 runs (4 to 11 atoms): 20 to 40 s each on 4 vCPUs (AMD EPYC, Intel Xeon).", "ωB97X-D3(BJ) relaxations and vibrations, and single points in four functionals, in PySCF, 4 runs (5 to 11 atoms): 175 to 1,691 s each on 8 vCPUs (AMD EPYC, Intel Xeon).", "ωB97X-D3(BJ) relaxations and vibrations, and single points in four functionals, in PySCF (4 atoms): 480 s on 16 vCPUs (AMD EPYC).", "search for a reaction's path, with the learned potential OrbMol-v2 (15 atoms): 277 s on 16 vCPUs (AMD EPYC).", "ωB97X-D3(BJ) single points along a path, in PySCF (15 atoms): 1,760 s on 16 vCPUs (Intel Xeon).", "ωB97X-D3(BJ) single points along a path, and a saddle search from its top, in PySCF (15 atoms): 5,114 s on 16 vCPUs (AMD EPYC).", "ωB97X-D3(BJ) relaxation of a complex, its vibrations, and single points in four functionals, in PySCF, 2 runs (15 atoms): 1,959 to 2,127 s each on 16 vCPUs (AMD EPYC, Intel Xeon).", "CCSD(T) in a triple-zeta basis, and MP2 in that and a quadruple-zeta one, in PySCF, 2 runs (5 to 10 atoms): 329 to 573 s each on 8 vCPUs (AMD EPYC).", "CCSD(T) in a triple-zeta basis, and MP2 in that and a quadruple-zeta one, in PySCF (4 atoms): 152 s on 4 vCPUs (AMD EPYC).", "CCSD(T) in a triple-zeta basis, and MP2 in that and a quadruple-zeta one, in PySCF (11 atoms): 1,048 s on 16 vCPUs (AMD EPYC)."]}